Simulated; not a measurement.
{"property": "binding of a point defect to a dislocation", "host": "Ir", "host_structure": "fcc", "dislocation": "1/2⟨110⟩ 60° dislocation", "burgers_vector": "1/2⟨110⟩, 2.71 Å long", "line": "⟨110⟩", "glide_plane": "{111}", "defect": "Cu in place of Ir", "series": ["Substitutes for Ir, and its vacancy, at the 1/2⟨110⟩ 60° dislocation in Ir, by defect", "Cu in place of Ir at the dislocations of Ir, by dislocation", "Substitutional Cu at the 1/2⟨110⟩ 60° dislocation in fcc elements, by host"], "definition": "The defect's energy in the perfect crystal less that at its best place found at the core, each over the same cell without it, so that a positive value means attraction. The defect is defined by the atoms added and removed, and may take any shape.", "cell": "A periodic cell of 630 atoms, 8.1 Å long along the line, has two straight dislocations of opposite sign. Each lies 24 Å from the nearest other, and the cell was strained to cancel its mean normal stresses across the line, which leaves shear stresses of up to 2.5 GPa. Like dislocations repeat every 41 Å on a glide plane, which makes a split or spread core narrower than a lone one. One dislocation takes the defect.", "method": "Plane-wave PAW DFT in our DFT code, at 0 K, with no vibrations or spin–orbit coupling. Every run has a cutoff of 330 eV (the middle of its fade, and below the program's default for many elements), with our DFT code's larger frozen core for Ir, and Gaussian smearing of 0.25 eV. PBEsol relaxed the structures, at its own lattice. The values in r²SCAN and RPBE are single points on those, scaled to each one's own volume. Each supercell's energy follows our DFT code's search for lower electronic states, magnetic ones included. The reference is a perfect supercell of 243 atoms with the same length along the line. Forces are under 0.02 eV/Å, with the atoms over 11 Å across the line from the defect held, on a 1×1×2 k-mesh that is shifted by a quarter step. Half-shifted meshes of 2×2×8 and 3×3×8 in the two cells, run from the same moments with no new search, change PBEsol's binding by +0.02 eV, which is added to each method's value. They also decide between places within 0.08 eV.", "search": "At the core the learned potential PET-MAD made 42 relaxations, from unlike sites and from random leaps. DFT relaxed 5 structures: the lowest of those and some sites picked for their strain or bonding. The perfect crystal was searched likewise, with 1 in DFT.", "known_errors": "This kind of calculation narrowly missed its check against measurements. r²SCAN gave 9 of 13 bindings within a factor of 1.5 (median error 18%), while H in Al, N in Fe, O in Ta and Ag in Al were 36 to 70% too weak. Differences between like cases had 13 of 16 signs right, but a median error of 53%, where 50% was allowed. That covers only the hosts Al, Fe, Ni, Cu, Ag, Ta and W. In a test with embedded-atom potentials, this cell bound a vacancy 15% more strongly in Al and 26% more strongly in Cu than a cell over twice as wide. In 5 DFT repeats, a line at least half as long again changed the binding by 0.015 eV (3%) on average. In 11 random cases, a search twice as wide and from another seed changed none by over 0.03 eV (3%). On nine bindings in Al, Cu, Mo and W, eight of them in smaller cells, r²SCAN in VASP differed by 0.012 eV (2%) on average, and by at most 0.035 eV (9%). On 27 in Al, Nb and Ta it differed by 0.029 eV (4%) on average, and most for Fe, whose moments differed too: by 0.12 eV (14%) in Ta, and by 0.23 eV in Nb, where our DFT code found no binding. In 58 tests of r²SCAN, PBEsol and RPBE on small cells, these settings gave forces within 0.5% of those at 600 eV with the default cores.", "binding_energy_eV": {"PBEsol": 0.59, "r²SCAN": 0.59, "RPBE": 0.51}, "agreement": "All find attraction. They span 0.08 eV, or 14% of their mean size.", "by_place": {"about": "PBEsol's binding at each unlike place that it relaxed, on the relaxations' mesh, plus the finer meshes' change of the best place's binding. So the other rows can be 0.1 eV off.", "columns": ["x from the core's middle (Å)", "y", "the clean site's volume (% over the crystal's)", "nearest atoms", "binding (eV)"], "rows": [[-1.2, -1.0, -1.8, "12 Ir at 2.54–3.11 Å", 0.59], [-3.5, -1.0, -2.1, "11 Ir at 2.53–2.78 Å", 0.58], [-3.4, 1.3, 8.2, "13 Ir at 2.60–3.20 Å", 0.35], [-2.8, -3.2, -3.2, "12 Ir at 2.59–2.78 Å", 0.26], [0.3, -12.1, -0.2, "12 Ir at 2.69–2.72 Å", 0.07, "between the dislocations"]]}, "structures_in_PBEsol": {"about": "Of the main states. Atoms are given in Å from the guest, with z along the line, and at the core y normal to {111}. The crystal's nearest neighbours are 2.71 Å apart. A Löwdin charge depends on its basis, and suits only a comparison of the two places.", "clean_core": {"atoms_unlike_the_crystal's_by_common_neighbour_analysis_in_2.71_ang_of_line": {"hcp": 7, "other": 3}}, "at_the_core": {"ang_from_the_core's_middle": 1.6, "side": "the extra half-plane's (compressed)", "clean_site's_Voronoi_volume_percent_over_the_crystal's": -1.8, "nearest_atoms": "12 Ir at 2.54–3.11 Å", "ang_off_its_site": 0.01, "host_atoms_that_moved_over_0.3_bonds": 0, "Lowdin_charge_e": 0.56, "moment_added_to_the_cell_muB": 0.0, "atoms": ["Cu 0.00 0.00 0.00", "Ir 2.19 0.04 1.28", "Ir -2.17 -0.01 -1.31", "Ir -2.19 -0.01 1.37", "Ir 0.41 2.25 -1.19", "Ir 2.20 0.04 -1.39", "Ir 0.75 -2.23 1.23", "Ir -1.49 -2.26 -0.07", "Ir -0.01 0.01 2.74", "Ir 0.00 -0.03 -2.75", "Ir 0.45 2.28 1.50", "Ir 0.76 -2.23 -1.47", "Ir -2.10 2.28 0.12", "Ir 2.90 2.29 0.17", "Ir 3.01 -2.19 -0.17", "Ir -1.49 -2.22 2.63", "Ir -1.49 -2.23 -2.77", "Ir -2.11 2.29 -2.59"]}, "in_the_perfect_crystal": {"nearest_atoms": "12 Ir at 2.70–2.71 Å", "ang_off_its_site": 0.0, "host_atoms_that_moved_over_0.3_bonds": 0, "Lowdin_charge_e": 0.56, "moment_added_to_the_cell_muB": 0.0, "atoms": ["Cu 0.00 0.00 0.00", "Ir -0.78 2.21 1.35", "Ir 0.78 -2.21 -1.35", "Ir 2.34 0.00 1.35", "Ir -2.34 0.00 -1.35", "Ir -0.78 2.21 -1.35", "Ir 0.78 -2.21 1.35", "Ir 2.34 0.00 -1.35", "Ir -2.34 0.00 1.35", "Ir 1.56 2.21 0.00", "Ir 0.00 0.00 2.71", "Ir -1.56 -2.21 0.00", "Ir 0.00 0.00 -2.71", "Ir 1.56 2.20 2.70", "Ir -1.56 -2.20 -2.70", "Ir -3.12 2.20 0.00", "Ir 3.12 -2.20 0.00", "Ir 1.56 2.20 -2.70", "Ir -1.56 -2.20 2.70"]}}, "run_times": ["PBEsol relaxation of the host alone in the dipole's cell, with a search for lower electronic states, in our DFT code (630 atoms): 256 s on one H200.", "a search of a defect's sites and shapes, with the learned potential PET-MAD, 2 runs (243 to 630 atoms): 78 to 330 s each on 16 vCPUs (AMD EPYC, Intel Xeon).", "PBEsol relaxation of the defect in the dipole's cell, with a search for lower electronic states, in our DFT code, 4 runs (630 atoms): 203 to 233 s each on one H100.", "PBEsol relaxation of the defect in the dipole's cell, with a search for lower electronic states, in our DFT code (630 atoms): 218 s on one H200.", "PBEsol single point of the host alone in the dipole's cell, on a finer mesh, in our DFT code, 2 runs (630 atoms): 245 to 369 s each on one H200.", "PBEsol single point of the defect in the dipole's cell, on a finer mesh, in our DFT code, 3 runs (630 atoms): 308 to 1,057 s each on one H100.", "PBEsol single point of the defect in the dipole's cell, on a finer mesh, in our DFT code, which lacked memory, which ended unfinished: 570 s on 32 vCPUs (AMD EPYC).", "r²SCAN single point of the defect in the dipole's cell, with a search for lower electronic states, in our DFT code (630 atoms): 296 s on one H100.", "r²SCAN single point of the host alone in the dipole's cell, with a search for lower electronic states, in our DFT code (630 atoms): 294 s on one H200.", "RPBE single point of the defect in the dipole's cell, with a search for lower electronic states, in our DFT code (630 atoms): 206 s on one H100.", "RPBE single point of the host alone in the dipole's cell, with a search for lower electronic states, in our DFT code (630 atoms): 198 s on one H200.", "PBEsol relaxation of the host alone in the perfect supercell, with a search for lower electronic states, in our DFT code (243 atoms): 751 s on 16 vCPUs (AMD EPYC).", "PBEsol relaxation of the defect in the perfect supercell, with a search for lower electronic states, in our DFT code (243 atoms): 766 s on 16 vCPUs (AMD EPYC).", "PBEsol single point of the host alone in the perfect supercell, on a finer mesh, in our DFT code (243 atoms): 41 s on one H200.", "PBEsol single point of the defect in the perfect supercell, on a finer mesh, in our DFT code (243 atoms): 43 s on one H200.", "r²SCAN single point of the defect in the perfect supercell, with a search for lower electronic states, in our DFT code (243 atoms): 1,390 s on 16 vCPUs (AMD EPYC).", "r²SCAN single point of the host alone in the perfect supercell, with a search for lower electronic states, in our DFT code (243 atoms): 1,219 s on 16 vCPUs (AMD EPYC).", "RPBE single point of the defect in the perfect supercell, with a search for lower electronic states, in our DFT code (243 atoms): 782 s on 16 vCPUs (AMD EPYC).", "RPBE single point of the host alone in the perfect supercell, with a search for lower electronic states, in our DFT code (243 atoms): 890 s on 16 vCPUs (AMD EPYC)."]}